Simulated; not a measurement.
{"formula": "Gd2RuGa6", "space_group": "Fm-3m", "property": "magnetic ground state among collinear orders", "method": {"name": "r²SCAN", "program": "dft", "known_error": "On compounds whose moments are Gd's in our tests, it told rightly whether a magnet has a net moment or is an antiferromagnet in 74 of 88, and gave a net moment to 14 of the 68 antiferromagnets. Its competing phases and elements may have used any of our builds. Put on one zero, their energies agreed within 0.13 meV per atom in nine of ten, but about one magnetic run in fifty ended in another state."}, "notes": ["The moments are spins alone, and a site's is that within a sphere whose radius is about 0.4 of its atom's shortest bond.", "r²SCAN can choose the wrong magnetic order in a metal."], "caution": "Some of these results are doubtful; see the notes after them.", "structure": {"cell": {"a": 8.746}, "sites": [["Gd", "8c", 0.25, 0.25, 0.25], ["Ru", "4a", 0, 0, 0], ["Ga", "24e", 0.2841, 0, 0]], "relaxed_in": "r²SCAN", "starting_structure": "a guess, made by putting other elements into another crystal's structure, and relaxing or resizing it with learned potentials"}, "values": {"magnetic_order": "antiferromagnetic", "kind_of_order_is_decided_in_this_method": true, "net_moment_μB_per_formula_unit": 0.0, "site_moments_μB": {"Gd": [7.11, -7.11]}, "list_of_orders": [{"order": "spins opposed in 1/3 of the Gd–Gd pairs at 4.37 Å", "energy_meV_per_magnetic_atom": -9.3}, {"order": "the ground state's order (spins opposed in 2/3 of the Gd–Gd pairs at 4.37 Å)", "energy_meV_per_magnetic_atom": -9.3}, {"order": "spins opposed in half of the Gd–Gd pairs at 4.37 Å", "energy_meV_per_magnetic_atom": -7.3}, {"order": "spins opposed in all of the Gd–Gd pairs at 4.37 Å", "energy_meV_per_magnetic_atom": -1.6}, {"order": "parallel spins", "energy_meV_per_magnetic_atom": 0}]}, "ground_state": {"method": "r²SCAN", "program": "dft", "energy_above_hull_meV_per_atom": 32}, "notes_on_the_results": {"notes": ["By their coarse meshes of k-points, the list's energies can be several meV off.", "Spins are opposed in 2/3 of the Gd–Gd pairs at 4.37 Å and in 2/3 at 6.18 Å. The spins form alternating (110) layers, 3.1 Å apart.", "This is the lowest state found from five collinear starts. The list's distances and energies, per Gd, are from rougher runs with fewer k-points, on the structure relaxed from parallel spins. With the full k-points, and relaxed only where that promised a gain, this state lies 11.0 meV per Gd below parallel spins. Relaxing this order promised next to no gain, so its structure is the one to which the parallel start relaxed. The order that is lowest in the list has no final run to set against this one, so the pattern of the opposed spins is in doubt."]}}